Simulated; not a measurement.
{"series": "Pairs of Al on a site of Zr with a defect on a site of O in monoclinic ZrO2, at the charge -1", "what_changes": "the partner", "about": "These values are gathered from the members' own records, and the series may have further members that aren't given here. A pair of members is compared in the methods that have both. The methods disagree on it if two put it in opposite orders, each by more than any stated margin, and it's otherwise too close to tell if one is within that margin. Signs are counted likewise. A percentage is null where the mean size is within the margin. Agreement between methods doesn't show that they're right.", "quantities": [{"quantity": "the relaxation volume with the Fermi level tied to the valence band's edge, in Å³", "methods_and_checks": ["Plane-wave PAW DFT, from supercells' stresses, with each method on its own lattice. Against measurements, and as a share of their mean size, HSE06 missed the volumes of 12 dopants in Si, Ge, GaAs and diamond by 20% on average, the pressure shifts of 16 levels in Si, Ge, GaAs and InP by 19%, and the traceless dipoles of 6 defects in Si and diamond by 26%, with every clear sign right. Most of those levels' shifts are largely the band's own. No other host was checked, and so no oxide or nitride."], "members": [{"member": "Cl on a site of O", "HSE06": 6.2, "DD-r²SCAN": 8.6, "HSEsol": 8.0}, {"member": "a vacancy of O", "HSE06": -4.8, "DD-r²SCAN": -3.4, "r²SCAN": -3.4}], "agreement": {"margin": 0.7, "all methods": {"on_each_member's_sign": {"agree": 2, "disagree": 0}, "on_each_pair's_order": {"agree": 1, "disagree": 0}}, "DD-r²SCAN against HSE06": {"on_each_member's_sign": {"agree": 2, "disagree": 0}, "on_each_pair's_order": {"agree": 1, "disagree": 0}, "mean_difference": 1.9, "mean_absolute_difference_as_percent_of_the_mean_size": 34.5, "mean_absolute_difference_in_changes_between_members_as_percent_of_their_mean_size": 9.1}}}]}